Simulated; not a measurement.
{"formula": "CaMg3GeN4", "space_group": "I4_1/a", "property": "band gap", "method": {"name": "HSE06, without phonons or spin–orbit coupling, but for the values that name the coupling", "program": "dft", "known_error": "In our tests on 150 semiconductors to which it gave 1 to 4 eV, HSE06 missed the measured gap by 0.3 eV on average, and was up to about 1 eV too narrow in ionic ones."}, "notes": ["HSE06's band edges were sought on its k-mesh, at points where the ground state's bands lie at or near their edges, and where its own levels pointed to a narrower gap. So a place that symmetry doesn't fix is usually taken from those bands, and is only rough.", "Coordinates of k are in the reciprocal axes of the conventional cell."], "structure": {"origin_choice": 2, "cell": {"a": 11.632, "c": 13.499}, "sites": [["Ca", "16f", 0.2309, 0.0108, 0.4041], ["Mg", "16f", 0.003, 0.1069, 0.3182], ["Mg", "16f", 0.0184, 0.089, 0.0604], ["Mg", "16f", 0.0276, 0.0923, 0.5611], ["Ge", "16f", 0.0348, 0.0749, 0.8056], ["N", "16f", 0.0535, 0.4047, 0.9205], ["N", "16f", 0.0622, 0.4264, 0.6943], ["N", "16f", 0.0858, 0.4214, 0.1842], ["N", "16f", 0.0923, 0.4211, 0.4486]], "relaxed_in": "r²SCAN", "starting_structure": "a guess, made by putting other elements into another crystal's structure, and relaxing or resizing it with learned potentials"}, "values": {"band_gap_eV": 3.4, "gap_type": "indirect", "valence_top_at": "near k = (0.03, 0.73, 0.07)", "conduction_bottom_at": "Γ", "least_direct_gap_eV": 3.49, "least_direct_gap_at": "Γ", "band_gap_with_spin_orbit_eV": 3.4}, "ground_state": {"method": "r²SCAN", "program": "dft", "energy_above_hull_meV_per_atom": 0, "band_gap_eV": 2.78, "magnetic_order": "none"}, "notes_on_the_results": {"notes": ["Spin–orbit coupling doesn't change the gap in r²SCAN on this structure, and so is taken not to change HSE06's."]}, "run_times": {"this_property": ["HSE06 single point with band energies (72 atoms, 2×2×2 k-mesh, bands at 2 k-points): 48 s on 32 vCPUs (AMD EPYC).", "r²SCAN+SOC single point with band energies (72 atoms, 16 k-points, with a search for the band edges over many further k-points): 76 s on 16 vCPUs (AMD EPYC).", "Together these used 46 vCPU-minutes.", "Of these, the runs added for a study of the band edges with spin–orbit coupling (methods run: r²SCAN+SOC) used 20 vCPU-minutes.", "A calculation may also rest on runs that weren't added for it."]}}